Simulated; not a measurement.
{"property": "how strain changes a point defect's energies", "host": "wurtzite AlN", "formula": "AlN", "defect": "Si on a site of Al paired with a vacancy of Al", "symbol": "Si_Al–v_Al", "method": "Plane-wave PAW DFT, in a supercell of 300 sites with one k-point at Γ, Gaussian smearing of 0.01 eV and no symmetry, at 0 K and without vibrations, dispersion or spin–orbit coupling. Each charge starts from its own lowest site, structure and spin, which a search of many sites, rebonded shapes and random moves had found in r²SCAN and HSE06, without strain and with an older build. HSE06 relaxed the atoms to 0.005 eV/Å without strain, and to 0.01 at each strain of the series. DD-r²SCAN and r²SCAN each moved the atoms again, without strain. Each method has its own lattice and elastic constants, and its cutoff's middle is 510 eV in HSE06, 570 eV in DD-r²SCAN and 570 eV in r²SCAN. DD-r²SCAN is a dielectric-dependent global hybrid on r²SCAN, whose 23.6% of exact exchange is the inverse of r²SCAN's optical permittivity. G₀W₀ gives only the slope of the host's gap, on r²SCAN's orbitals and lattice and among 6×6×2 k-points, and warned that its gap or screening isn't converged. Each relaxed cell was searched for lower electronic states, with an open shell's net spin held. A strained one starts from the unstrained structure and magnetic order, so another form may come lower under strain. Dipoles come from the stress less the perfect supercell's, averaged over the defect's own symmetry. Charged formation energies have Kumagai and Oba's correction, with r²SCAN's static permittivity and its slope in the strain. Their dipoles take the band edge's own slope, in place of the program's estimated offset.", "known_error": "Against measurements, and as a share of their mean size, HSE06 missed the volumes of 12 dopants in Si, Ge, GaAs and diamond by 20% on average, the pressure shifts of 16 levels in Si, Ge, GaAs and InP by 19%, and the traceless dipoles of 6 defects in Si and diamond by 26%, with every clear sign right. Most of those levels' shifts are largely the band's own. No other host was checked, and so no oxide or nitride.", "definitions": "Strain and stress are positive in tension. The conventional cell's a lies along x and its b in the plane of x and y, and tensors are listed as xx, yy, zz, yz, xz and xy. The elastic dipole is minus the formation energy's slope in the strain, with the atoms' chemical potentials fixed. The relaxation volume is that energy's slope in the pressure, where 1 Å³ is 6.24 meV/GPa. It's the crystal's change of volume at a fixed number of sites. An atom's listed neighbours are only its nearest, and may leave out bonds that are over about a tenth longer. So these volumes and the series leave out the new site that a vacancy's atom may take elsewhere, which its formation volume and enthalpy would include. A charged defect's values depend on where its electrons go, and have the Fermi level tied to the valence band's top unless they name the conduction band. Where a strain splits either edge, dipoles and slopes take its mean, while the series takes the highest valence state and the lowest conduction one. Under biaxial strain the crystal is a film on the named plane with a free face, and under uniaxial stress a bar along the named direction with free sides, both by linear elasticity. Slopes are for the printed orientation under each equivalent plane or direction. The series takes at each sign the one that lowers the energy most, as if the defect could turn. Each charge is oriented and turned by itself, so the difference of two charges' printed slopes needn't be a level's. The values hold only for the printed form and its copies under the host's symmetry. Any form on an unlike site or along an unlike bond (basal instead of along c, or the reverse) wasn't strained, though it can lie close in energy and have slopes of the other sign.", "notes": ["By the search it can also take the charge +1 and +2, at which it wasn't strained."], "host_crystal": {"space_group": "P6_3mc", "a_b_c_Å": {"HSE06": [3.105, 3.105, 4.968], "DD-r²SCAN": [3.094, 3.094, 4.951], "r²SCAN": [3.107, 3.107, 4.979]}, "volume_per_atom_Å3": {"HSE06": 10.37, "DD-r²SCAN": 10.26, "r²SCAN": 10.41}, "bulk_modulus_GPa": {"HSE06": 212, "DD-r²SCAN": 220, "r²SCAN": 210}, "elastic_constants_in_HSE06_GPa": {"C11": 406, "C12": 140, "C13": 110, "C33": 381, "C44": 123, "C66": 133}, "band_gap_eV": {"HSE06": 5.62, "DD-r²SCAN": 6.79, "r²SCAN": 4.91}, "gap_under_pressure_meV_per_GPa": {"HSE06": 43.7, "DD-r²SCAN": 43.8, "r²SCAN": 42.1, "G₀W₀": 47.5}, "dipole_to_add_per_unit_charge_for_the_conduction_band_in_HSE06_eV": [12.2, 12.2, 4.4, 0.0, 0.0, 0.0]}, "states": [{"charge": 0, "net_spin_μB": 2, "structure_in_HSE06": {"point_group_within_0.04_Å": "1", "in_words": "One Si has 4 N at 1.68 to 1.80 Å, and lies on a site of Al, which in the perfect crystal has 4 neighbours at a mean 1.89 Å. A site of Al, which in the perfect crystal has 4 neighbours at a mean 1.89 Å, is empty, with 4 N at 2.06 to 2.14 Å from its middle. The largest moments, in μB, are 0.69 on N, 0.69 on N and 0.15 on N.", "nearest_atoms_Å": ["Si -1.55 -0.02 -0.01", "N -0.26 -0.92 -0.61", "N -1.57 0.02 1.79", "N -3.07 -0.81 -0.55", "N -1.57 1.69 -0.56", "N 1.58 0.03 2.06", "N 1.56 2.03 -0.66", "N 3.32 -0.99 -0.66"]}, "Bader_charges_and_volumes_in_HSE06": "Si +3.13 e and 3.4 Å³; the perfect host's Al +2.48 e and 3.7 Å³; the perfect host's N -2.48 e and 17.0 Å³", "elastic_dipole_eV": {"HSE06": [2.9, -1.1, 0.1, 0.4, 0.8, 0.6], "DD-r²SCAN": [2.8, -1.0, 0.6, 0.4, 0.7, 0.5], "r²SCAN": [2.7, -1.8, -1.7, 0.5, 0.8, 1.3]}, "relaxation_volume_Å3": {"HSE06": 0.5, "DD-r²SCAN": 0.6, "r²SCAN": -0.3}, "slopes_of_the_formation_energy": {"meV_per_%_of_biaxial_strain": {"(0 0 1)": {"HSE06": -18, "DD-r²SCAN": -14, "r²SCAN": -18}}, "meV_per_%_of_strain_under_uniaxial_stress": {"[1 0 0]": {"HSE06": -32, "DD-r²SCAN": -30, "r²SCAN": -35}, "[1 1 0]": {"HSE06": -1, "DD-r²SCAN": 2, "r²SCAN": -6}, "[0 1 0]": {"HSE06": 13, "DD-r²SCAN": 13, "r²SCAN": 22}}}}, {"charge": -1, "net_spin_μB": 1, "structure_in_HSE06": {"point_group_within_0.04_Å": "1", "in_words": "One Si has 4 N at 1.68 to 1.81 Å, and lies on a site of Al, which in the perfect crystal has 4 neighbours at a mean 1.89 Å. A site of Al, which in the perfect crystal has 4 neighbours at a mean 1.89 Å, is empty, with 4 N at 2.05 to 2.17 Å from its middle. The largest moments, in μB, are 0.71 on N.", "nearest_atoms_Å": ["Si -0.79 1.33 -0.01", "N -0.95 -0.23 -0.61", "N 0.68 2.20 -0.56", "N -0.78 1.37 1.79", "N -2.25 2.26 -0.54", "N 2.49 -0.38 -0.63", "N 0.79 -3.38 -0.67", "N 0.79 -1.36 2.18"]}, "Bader_charges_and_volumes_in_HSE06": "Si +3.13 e and 3.4 Å³", "elastic_dipole_eV": {"HSE06": [6.2, 5.2, -5.7, -0.4, -0.1, -2.0], "DD-r²SCAN": [6.2, 5.2, -5.9, -0.4, -0.1, -2.0], "r²SCAN": [5.4, 4.4, -6.2, -0.7, -0.2, -2.4]}, "relaxation_volume_Å3": {"HSE06": 1.0, "DD-r²SCAN": 1.0, "r²SCAN": 0.6}, "relaxation_volume_with_the_Fermi_level_at_the_conduction_band_Å3": {"HSE06": -5.9, "DD-r²SCAN": -6.1, "r²SCAN": -6.2}, "slopes_of_the_formation_energy": {"meV_per_%_of_biaxial_strain": {"(0 0 1)": {"HSE06": -146, "DD-r²SCAN": -147, "r²SCAN": -132}}, "meV_per_%_of_strain_under_uniaxial_stress": {"[1 0 0]": {"HSE06": -58, "DD-r²SCAN": -59, "r²SCAN": -54}, "[1 1 0]": {"HSE06": -26, "DD-r²SCAN": -27, "r²SCAN": -18}, "[0 1 0]": {"HSE06": -71, "DD-r²SCAN": -71, "r²SCAN": -70}}}}, {"charge": -2, "net_spin_μB": 0, "structure_in_HSE06": {"point_group_within_0.1_Å": "1", "in_words": "One Si has 4 N at 1.68 to 1.81 Å, and lies on a site of Al, which in the perfect crystal has 4 neighbours at a mean 1.89 Å. A site of Al, which in the perfect crystal has 4 neighbours at a mean 1.89 Å, is empty, with 4 N at 2.08 to 2.31 Å from its middle. The host's other largest moves are N by 0.41 Å.", "nearest_atoms_Å": ["Si -0.79 1.34 -0.01", "N -0.95 -0.22 -0.61", "N 0.68 2.21 -0.56", "N -0.78 1.37 1.79", "N -2.25 2.26 -0.54", "N 2.51 -0.35 -0.64", "N 0.79 -3.33 -0.63", "N 0.79 -1.33 2.31"]}, "Bader_charges_and_volumes_in_HSE06": "Si +3.13 e and 3.4 Å³", "elastic_dipole_eV": {"HSE06": [11.3, 12.4, -13.0, 0.0, 0.0, -1.4], "DD-r²SCAN": [11.5, 12.6, -13.4, 0.0, 0.0, -1.4], "r²SCAN": [10.8, 11.9, -13.5, 0.0, 0.0, -1.3]}, "relaxation_volume_Å3": {"HSE06": 1.9, "DD-r²SCAN": 1.8, "r²SCAN": 1.5}, "relaxation_volume_with_the_Fermi_level_at_the_conduction_band_Å3": {"HSE06": -12.1, "DD-r²SCAN": -12.2, "r²SCAN": -12.0}, "slopes_of_the_formation_energy": {"meV_per_%_of_biaxial_strain": {"(0 0 1)": {"HSE06": -312, "DD-r²SCAN": -317, "r²SCAN": -301}}, "meV_per_%_of_strain_under_uniaxial_stress": {"[1 0 0]": {"HSE06": -104, "DD-r²SCAN": -106, "r²SCAN": -100}, "[1 1 0]": {"HSE06": -99, "DD-r²SCAN": -101, "r²SCAN": -96}, "[0 1 0]": {"HSE06": -130, "DD-r²SCAN": -132, "r²SCAN": -126}}}}], "levels": [{"transition": "(0/-1)", "above_the_valence_band_eV": {"HSE06": 2.01, "DD-r²SCAN": 2.57, "r²SCAN": 1.56}, "growth_of_its_distance_from_the_valence_band_meV_per_GPa": {"HSE06": 4, "DD-r²SCAN": 3, "r²SCAN": 5}, "growth_of_its_distance_from_the_conduction_band_meV_per_GPa": {"HSE06": 40, "DD-r²SCAN": 41, "r²SCAN": 37}}, {"transition": "(-1/-2)", "above_the_valence_band_eV": {"HSE06": 2.47, "DD-r²SCAN": 3.06, "r²SCAN": 2.0}, "growth_of_its_distance_from_the_valence_band_meV_per_GPa": {"HSE06": 5, "DD-r²SCAN": 5, "r²SCAN": 6}, "growth_of_its_distance_from_the_conduction_band_meV_per_GPa": {"HSE06": 38, "DD-r²SCAN": 39, "r²SCAN": 36}}], "agreement_of_the_methods": "Each of the defect's volumes and slopes has 3 methods. Of the 19 that aren't close to zero, they agree on every sign, and their range is a median 10% of the largest size. They agree on the order of the charges' volumes.", "series_in_HSE06": {"hydrostatic_pressure": {"volume_change_%": [-1.5, 0.0, 1.5], "pressure_GPa": [3.27, 0.0, -3.08], "band_gap_eV": [5.761, 5.623, 5.485], "charge_0": {"change_in_formation_energy_meV": [1, 0, -16], "mean_distance_from_Si_to_its_4_nearest_N_Å": [1.76, 1.767, 1.775], "mean_distance_from_an_empty_site_of_Al_to_its_neighbours_Å": [2.079, 2.112, 2.143]}, "charge_-1": {"change_in_formation_energy_meV": [13, 0, -27], "mean_distance_from_Si_to_its_4_nearest_N_Å": [1.761, 1.768, 1.775], "mean_distance_from_an_empty_site_of_Al_to_its_neighbours_Å": [2.103, 2.133, 2.163]}, "charge_-2": {"change_in_formation_energy_meV": [28, 0, -43], "mean_distance_from_Si_to_its_4_nearest_N_Å": [1.76, 1.767, 1.774], "mean_distance_from_an_empty_site_of_Al_to_its_neighbours_Å": [2.132, 2.161, 2.189]}, "(0/-1)_above_the_valence_band_eV": [2.017, 2.005, 1.995], "(-1/-2)_above_the_valence_band_eV": [2.484, 2.469, 2.452]}, "biaxial_strain_on_(0 0 1)": {"strain_%": [-2.0, -1.0, 0.0, 1.0, 2.0], "stress_GPa": [-10.51, -5.05, 0.0, 4.65, 8.92], "volume_change_per_unit_strain": 1.42, "band_gap_eV": [6.014, 5.84, 5.623, 5.405, 5.189], "rise_of_the_valence_top_beyond_its_mean_slope_meV": [28, -2, 0, -4, -15], "charge_0": {"change_in_formation_energy_meV": [-29, 2, 0, -32, -90], "mean_distance_from_Si_to_its_4_nearest_N_Å": [1.756, 1.762, 1.767, 1.773, 1.779], "mean_distance_from_an_empty_site_of_Al_to_its_neighbours_Å": [2.05, 2.081, 2.112, 2.143, 2.175]}, "charge_-1": {"change_in_formation_energy_meV": [192, 131, 0, -159, -343], "mean_distance_from_Si_to_its_4_nearest_N_Å": [1.757, 1.763, 1.768, 1.774, 1.78], "mean_distance_from_an_empty_site_of_Al_to_its_neighbours_Å": [2.065, 2.099, 2.133, 2.168, 2.206]}, "charge_-2": {"change_in_formation_energy_meV": [500, 302, 0, -323, -657], "mean_distance_from_Si_to_its_4_nearest_N_Å": [1.755, 1.761, 1.767, 1.773, 1.779], "mean_distance_from_an_empty_site_of_Al_to_its_neighbours_Å": [2.089, 2.125, 2.161, 2.194, 2.223]}, "(0/-1)_above_the_valence_band_eV": [2.226, 2.134, 2.005, 1.878, 1.752], "(-1/-2)_above_the_valence_band_eV": [2.777, 2.64, 2.469, 2.305, 2.155]}, "uniaxial_stress_along_[1 0 0]_unless_another_is_named": {"strain_%": [-1.0, 0.0, 1.0], "stress_GPa": [-3.53, 0.0, 3.35], "volume_change_per_unit_strain": 0.51, "band_gap_eV": [5.698, 5.623, 5.544], "charge_0": {"direction": ["[0 1 0]", null, "[1 0 0]"], "change_in_formation_energy_meV": [-20, 0, -37], "mean_distance_from_Si_to_its_4_nearest_N_Å": [1.765, 1.767, 1.768], "mean_distance_from_an_empty_site_of_Al_to_its_neighbours_Å": [2.099, 2.112, 2.123]}, "charge_-1": {"direction": ["[1 1 0]", null, "[0 1 0]"], "change_in_formation_energy_meV": [19, 0, -77], "mean_distance_from_Si_to_its_4_nearest_N_Å": [1.766, 1.768, 1.769], "mean_distance_from_an_empty_site_of_Al_to_its_neighbours_Å": [2.12, 2.133, 2.147]}, "charge_-2": {"direction": ["[1 1 0]", null, "[0 1 0]"], "change_in_formation_energy_meV": [94, 0, -136], "mean_distance_from_Si_to_its_4_nearest_N_Å": [1.765, 1.767, 1.768], "mean_distance_from_an_empty_site_of_Al_to_its_neighbours_Å": [2.149, 2.161, 2.174]}, "(0/-1)_above_the_valence_band_eV": [2.044, 2.005, 1.965], "(-1/-2)_above_the_valence_band_eV": [2.544, 2.469, 2.409]}}, "run_times": ["HSE06 relaxation and search for lower states of the perfect supercell, in the DFT code (300 atoms): 30 s on one H100.", "HSE06 relaxation and search for lower states, in the DFT code, 3 runs (299 atoms): 31 to 34 s each on one H200.", "HSE06 relaxations and searches for lower states under strain of the perfect supercell, in the DFT code, 5 runs (300 atoms): 50 to 97 s each on one H200.", "HSE06 relaxations and searches for lower states under strain, in the DFT code, 3 runs (299 atoms): 189 to 203 s each on one H200.", "DD-r²SCAN relaxation and search for lower states of the perfect supercell, in the DFT code (300 atoms): 43 s on one H200.", "DD-r²SCAN relaxation and search for lower states, in the DFT code, 3 runs (299 atoms): 37 to 55 s each on one H200.", "r²SCAN relaxation and search for lower states of the perfect supercell, in the DFT code (300 atoms): 66 s on 16 vCPUs (AMD EPYC).", "r²SCAN relaxation and search for lower states, in the DFT code, 3 runs (299 atoms): 105 to 253 s each on 16 vCPUs (AMD EPYC, Intel Xeon)."]}